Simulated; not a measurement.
{"formula": "InNb4Te8", "space_group": "Imm2", "property": "a calculation that gave no result", "of": {"calculation": "magnetocrystalline anisotropy", "settings": {"functional": "r2SCAN", "self-consistent": false}}, "method": {"name": "magnetocrystalline anisotropy, for the crystal as relaxed in r²SCAN+rVV10", "program": "dft"}, "notes": ["The remaining notes are on the crystal's structure and ground state.", "r²SCAN+rVV10 can choose the wrong magnetic order, or give one to a crystal that really has none."], "caution": "The crystal's structure or ground state is in some doubt; see the notes after the results.", "structure": {"cell": {"a": 7.908, "b": 8.123, "c": 11.311}, "sites": [["In", "2a", 0, 0, 0], ["Nb", "4c", 0.1903, 0, 0.4118], ["Nb", "4d", 0, 0.2103, 0.6073], ["Te", "4c", 0.2638, 0, 0.6485], ["Te", "4c", 0.2754, 0, 0.1502], ["Te", "4d", 0, 0.2753, 0.3727], ["Te", "4d", 0, 0.2856, 0.8697]], "relaxed_in": "r²SCAN+rVV10", "starting_structure": "a guess, made by putting other elements into another crystal's structure, and relaxing or resizing it with learned potentials"}, "ground_state": {"method": "r²SCAN+rVV10", "program": "dft", "energy_above_hull_meV_per_atom": 0, "magnetic_order": "ferromagnetic"}, "notes_on_the_results": {"notes": ["The anisotropy is not settled, since the spins' response to spin–orbit coupling could not be solved in second variation. Self-consistent runs, which don't need that response, weren't made.", "The remaining notes are on the crystal's structure and ground state.", "The crystal's relaxation began in space group F-43m with 13 atoms in the primitive cell, and didn't keep that symmetry.", "Calculated moments can open a gap as narrow as this crystal's in one that is really a metal, as r²SCAN's do in TaSe₂, though a real gap may also be wider."]}, "run_times": {"this_calculation": ["r²SCAN single point with force-theorem magnetic anisotropy, stopped by an error (13 atoms, 48 k-points, spin-polarised): 94 s on 16 vCPUs (AMD EPYC).", "r²SCAN single point (13 atoms, 48 k-points, spin-polarised): 92 s on 4 vCPUs (AMD EPYC).", "pymatgen, Ewald sums of magnetic dipoles: 2 s on 4 vCPUs (AMD EPYC).", "Together these used 31 vCPU-minutes."]}}